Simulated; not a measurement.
{"material": "R3m InSe(0001) on P4₂/mnm MgF₂(101)", "family": "junctions of semiconductors and insulators", "design": {"substrate": "MgF2", "film": "InSe R3m", "fit": 1}, "method": "One abrupt interface between two stoichiometric slabs in vacuum, at 0 K, with the film strained to the substrate. Indices are on the axes of each space group's standard setting. Each crystal was relaxed beforehand in r²SCAN+rVV10 in VASP. The learned potential PET-MAD ranked its faces and endings, and with D3 chose the arrangement, and but for magnetic metals and some other magnets set the film's thinning and inner displacements and each slab's far face, which DFT holds as they are. r²SCAN+rVV10 in our DFT code (PAW, 480 eV, dipole correction) relaxed up to 6 Å on each side of the interface, and the same atoms of each slab alone, for up to three pairs of endings. The values are those of the pair with the highest work of separation less the cost of its two cuts, which is the potential's less what the bare slabs gain in DFT. Band edges are those of the unstrained bulk crystals in HSE06, plus any spin–orbit shift from r²SCAN in VASP, lined up by the atoms' potentials in each slab's middle, and followed to the interface along any field there.", "check_against_measurements": {"summary": "The valence offsets were compared with published measurements on 103 pairs, whatever face was measured, and the conduction offsets on 40, many of them derived from measured gaps. They were 0.91 and 0.93 eV off (root mean square). Half of the valence offsets were within 0.38 eV, but 19 missed by over 1 eV, and the worst by 3.9 eV. Sorted afterwards, those with a face that is said to be made neutral by a partly filled plane, or with a warning of a field, did no better than predicting no change, and those with a gap of over 6 eV were about 1.2 eV off. The work and the dipole are unchecked. About a fifth of the library was added after this comparison: most of its magnets, ordered alloys and semimetals, every crystal of over 24 atoms, and those with Pr, Nd or a noble gas.", "properties": {"valence offset": {"bar": "missed, with a mean error in a change of 0.92 eV, against a bar of 0.35 and 1.76 for predicting no change", "least_change_taken_as_resolved": "0.95 eV"}, "conduction offset": {"bar": "missed, with a mean error in a change of 0.70 eV, against a bar of 0.35 and 1.42 for predicting no change", "least_change_taken_as_resolved": "0.95 eV"}}}, "known_limit": "Our DFT code often warns that a k-mesh, which is shifted off Γ, lacks the crystal's symmetry. For 107 bulk crystals with that warning, the HSE06 gaps were within 0.1 eV of VASP's. Its effect on the slabs is untested.", "warnings": ["Nothing tests how far the two crystals would react in time, or whether this interface could be grown. Other faces, endings or oxygen contents can give very different values."], "substrate": {"formula": "MgF2", "space_group": "P4_2/mnm", "lattice_lengths_A": [4.586, 4.586, 3.027], "face": "(101)", "cells_in_the_ending": 1, "outer_planes_before_relaxing": "F₂, Mg₂ at 0.8 Å, F₂ at 1.5 Å, F₂ at 2.5 Å", "on_the_relaxed_bare_face": "each element's outermost atom lies at a depth of 0.0 Å for F and 0.8 Å for Mg", "hse06_gap_eV": 9.63, "r2scan_rvv10_gap_without_spin_orbit_coupling_eV": 8.14, "spin_orbit_coupling_included": false, "bare_ionisation_energy_eV": 10.64, "bare_electron_affinity_eV": 1.01}, "film": {"formula": "InSe", "space_group": "R3m", "lattice_lengths_A": [4.022, 4.022, 25.297], "face": "(0001)", "cells_in_the_ending": 1, "outer_planes_before_relaxing": "Se, In at 1.3 Å", "on_the_relaxed_bare_face": "each element's outermost atom lies at a depth of 0.0 Å for Se and 1.2 Å for In", "note": "The lattice lengths are the unstrained crystal's, and the bare levels the strained film's.", "hse06_gap_eV": 1.12, "r2scan_rvv10_gap_without_spin_orbit_coupling_eV": 0.8, "spin_orbit_coupling_included": true, "bare_ionisation_energy_eV": 5.7, "bare_electron_affinity_eV": 4.57}, "fit": "7 cells of InSe(0001) on 4 of MgF₂(101), with [1-540] along [1-2-1], in 100.8 Å² and 276 atoms; the film is strained by +3.3% and −0.5% in the plane and −0.9% along its normal", "values": {"valence_offset_eV": 4.61, "conduction_offset_eV": -3.89, "work_of_separation_J_per_m2": 0.22, "shortest_distance_across_A": 2.97, "interface_dipole_eV": -0.33, "alignment": "straddling (type I), with the lower conduction edge in InSe and the higher valence edge in InSe"}, "standard_errors": {}, "definitions": {"valence_offset_eV": "The film's valence edge less the substrate's.", "conduction_offset_eV": "The film's conduction edge less the substrate's.", "work_of_separation_J_per_m2": "The energy to part the interface into two relaxed slabs, with the film still strained.", "shortest_distance_across_A": "The shortest distance between an atom of the substrate and one of the film.", "interface_dipole_eV": "How far joining raises the film's levels against the substrate's, from where a common vacuum level puts them."}, "search": ["the learned potential PET-MAD, with D3's dispersion, relaxed 32 placings, and has a work of separation of 0.24 J/m² for this one", "MgF₂ ends, before relaxing and in one cell of its face, in F₂, Mg₂ at 0.8 Å, F₂ at 1.5 Å, F₂ at 2.5 Å", "InSe ends, before relaxing and in one cell of its face, in Se, In at 1.3 Å"], "other_endings": [], "bonding": "shortest distance across 2.97 Å (Se–F, the film's atom first); contacts within 1.17 times their covalent radii and 0.7 Å of both atoms' shortest: none", "structure": {"cell_A": [[9.173, 5.495, 0.0], [-9.173, 5.495, 0.0], [0.0, 0.0, 57.6]], "symbols": "F F Mg Mg F F F F Mg Mg F F F F Mg Mg F F F F Mg Mg F F F F Mg Mg F F F F Mg Mg F F F F Mg Mg F F F F Mg Mg F F F F Mg Mg F F F F Mg Mg F F F F Mg Mg F F F F Mg Mg F F F F Mg Mg F F F F Mg Mg F F F F Mg Mg F F F F Mg Mg F F F F Mg Mg F F F F Mg Mg F F F F Mg Mg F F F F Mg Mg F F F F Mg Mg F F F F Mg Mg F F F F Mg Mg F F F F Mg Mg F F F F Mg Mg F F F F Mg Mg F F F F Mg Mg F F F F Mg Mg F F F F Mg Mg F F F F Mg Mg F F F F Mg Mg F F F F Mg Mg F F Se In In Se Se In In Se Se In In Se Se In In Se Se In In Se Se In In Se Se In In Se Se In In Se Se In In Se Se In In Se Se In In Se Se In In Se Se In In Se Se In In Se Se In In Se Se In In Se Se In In Se Se In In Se Se In In Se Se In In Se Se In In Se", "substrate_atoms": 192, "positions_from_the_learned_potential_A": [[5.97, 5.0, 6.88], [-3.68, 7.75, 6.89], [-4.46, 6.22, 7.67], [-2.42, 8.97, 7.67], [-1.4, 7.33, 8.34], [-0.9, 10.08, 8.34], [-3.2, 8.84, 9.46], [-3.68, 6.09, 9.46], [4.57, 4.5, 10.17], [-2.27, 7.24, 10.17], [-1.4, 5.65, 10.94], [-0.9, 8.4, 10.94], [-3.2, 7.18, 11.95], [5.49, 4.43, 11.95], [4.59, 2.84, 12.71], [-2.29, 5.59, 12.71], [-1.39, 9.49, 13.48], [-0.9, 6.75, 13.48], [-3.2, 5.51, 14.48], [-3.68, 8.26, 14.48], [-4.59, 6.67, 15.24], [-2.29, 9.42, 15.24], [-1.39, 7.83, 16.0], [8.27, 5.08, 16.0], [5.97, 3.84, 17.0], [-3.68, 6.59, 17.0], [4.59, 5.0, 17.77], [-2.29, 7.75, 17.77], [-1.39, 6.16, 18.53], [-0.9, 8.91, 18.53], [-3.2, 7.67, 19.53], [5.49, 4.92, 19.53], [4.59, 3.33, 20.29], [-2.29, 6.08, 20.29], [-1.41, 9.97, 21.05], [-0.89, 7.23, 21.06], [-3.17, 6.03, 22.08], [5.47, 3.28, 22.08], [-4.56, 7.17, 22.84], [6.86, 4.42, 22.83], [-1.42, 8.3, 23.54], [-0.89, 5.55, 23.57], [6.01, 4.36, 24.69], [-3.7, 7.09, 24.68], [-4.69, 5.43, 25.32], [-2.16, 8.21, 25.35], [-1.42, 6.65, 26.15], [-0.82, 9.38, 26.07], [1.38, 5.0, 6.88], [0.91, 2.26, 6.89], [0.13, 0.72, 7.67], [2.16, 3.47, 7.67], [-5.99, 7.33, 8.34], [3.69, 4.58, 8.34], [1.39, 3.35, 9.46], [0.9, 0.6, 9.46], [-0.02, 4.5, 10.17], [2.31, 1.75, 10.17], [-5.98, 5.65, 10.94], [3.69, 2.9, 10.94], [1.39, 1.68, 11.95], [0.9, 4.43, 11.95], [-0.0, 2.84, 12.71], [-6.88, 5.59, 12.71], [3.2, 4.0, 13.48], [-5.49, 6.75, 13.48], [-7.78, 5.51, 14.48], [0.9, 2.76, 14.48], [-0.0, 1.17, 15.24], [2.29, 3.92, 15.24], [3.2, 2.33, 16.0], [3.68, 5.08, 16.0], [1.39, 3.84, 17.0], [0.9, 1.1, 17.0], [0.0, 5.0, 17.77], [2.29, 2.25, 17.77], [-5.97, 6.16, 18.53], [3.68, 3.41, 18.53], [1.39, 2.18, 19.53], [0.9, 4.92, 19.53], [0.0, 3.33, 20.29], [-6.88, 6.08, 20.29], [3.18, 4.48, 21.06], [-5.47, 7.22, 21.06], [-7.76, 6.03, 22.08], [0.89, 3.28, 22.08], [0.02, 1.68, 22.82], [2.27, 4.42, 22.84], [3.18, 2.81, 23.54], [-5.46, 5.55, 23.53], [1.4, 4.34, 24.69], [0.88, 1.61, 24.67], [9.06, 5.45, 25.29], [2.43, 2.69, 25.33], [-5.99, 6.6, 26.07], [3.7, 3.91, 26.1], [-7.79, 5.0, 6.88], [0.91, 7.75, 6.89], [0.13, 6.22, 7.67], [2.16, 8.97, 7.67], [3.19, 7.33, 8.34], [-5.48, 4.58, 8.34], [1.39, 8.84, 9.46], [0.9, 6.09, 9.46], [-0.02, 9.99, 10.17], [2.31, 7.24, 10.17], [3.19, 5.65, 10.94], [3.69, 8.4, 10.94], [1.39, 7.18, 11.95], [0.9, 9.92, 11.95], [0.0, 8.34, 12.71], [2.29, 5.59, 12.71], [-5.97, 4.0, 13.48], [3.68, 6.75, 13.48], [1.39, 5.51, 14.48], [0.9, 8.26, 14.48], [0.0, 6.67, 15.24], [2.29, 9.42, 15.24], [3.2, 7.83, 16.0], [-5.49, 5.08, 16.0], [1.39, 9.34, 17.0], [0.9, 6.59, 17.0], [0.0, 10.5, 17.77], [2.29, 7.75, 17.77], [3.2, 6.16, 18.53], [-5.49, 3.41, 18.53], [1.39, 7.67, 19.53], [0.9, 10.42, 19.53], [0.0, 8.83, 20.29], [2.29, 6.08, 20.29], [-5.99, 4.48, 21.05], [3.7, 7.23, 21.05], [1.4, 6.03, 22.08], [0.88, 8.78, 22.08], [0.01, 7.16, 22.84], [-6.89, 4.42, 22.82], [3.17, 8.3, 23.52], [3.7, 5.55, 23.54], [1.44, 9.86, 24.66], [0.85, 7.11, 24.68], [-0.13, 5.44, 25.38], [2.4, 8.21, 25.32], [3.11, 6.63, 26.06], [-5.44, 3.86, 26.09], [-3.21, 5.0, 6.88], [-3.68, 2.26, 6.89], [4.72, 6.22, 7.67], [-2.42, 3.47, 7.67], [-1.4, 1.84, 8.34], [-0.9, 4.58, 8.34], [-3.2, 3.35, 9.46], [5.49, 6.09, 9.46], [-4.61, 4.5, 10.17], [-2.27, 1.75, 10.17], [7.78, 5.65, 10.94], [-0.9, 2.9, 10.94], [5.97, 7.18, 11.95], [-3.68, 4.43, 11.95], [-4.59, 2.84, 12.71], [6.88, 5.59, 12.71], [-1.39, 4.0, 13.48], [-0.9, 1.25, 13.48], [5.97, 5.51, 14.48], [-3.68, 2.76, 14.48], [4.59, 6.67, 15.24], [-2.29, 3.92, 15.24], [-1.39, 2.33, 16.0], [-0.9, 5.08, 16.0], [-3.2, 3.84, 17.0], [5.49, 6.59, 17.0], [-4.59, 5.0, 17.77], [-2.29, 2.25, 17.77], [7.78, 6.16, 18.53], [-0.9, 3.41, 18.53], [-3.2, 2.18, 19.53], [-3.68, 4.92, 19.53], [-4.59, 3.33, 20.29], [6.88, 6.08, 20.29], [-1.4, 4.48, 21.06], [-0.88, 1.73, 21.05], [5.99, 6.03, 22.08], [-3.7, 3.28, 22.08], [4.6, 7.17, 22.83], [-2.31, 4.43, 22.82], [-1.4, 2.81, 23.52], [8.31, 5.55, 23.5], [-3.17, 4.35, 24.65], [5.43, 7.12, 24.67], [4.45, 5.47, 25.34], [-2.19, 2.7, 25.3], [-1.47, 1.1, 25.98], [-0.93, 3.88, 26.13], [-3.84, 7.15, 50.72], [-1.64, 6.35, 49.48], [-1.64, 6.34, 46.68], [-5.16, 3.22, 45.44], [-1.66, 6.36, 42.36], [-3.39, 4.77, 41.12], [-3.39, 4.77, 38.33], [-1.66, 6.36, 37.09], [-3.4, 4.79, 34.0], [-1.2, 3.99, 32.75], [0.1, 7.91, 29.93], [-3.39, 4.82, 28.68], [1.4, 0.87, 50.72], [-5.57, 5.56, 49.48], [-5.58, 5.55, 46.68], [0.09, 7.93, 45.44], [-5.59, 5.58, 42.36], [1.85, 9.48, 41.12], [1.85, 9.48, 38.33], [-5.59, 5.58, 37.09], [1.84, 9.5, 34.0], [-5.13, 3.2, 32.74], [-3.82, 7.11, 29.99], [1.82, 9.52, 28.71], [2.71, 4.8, 50.72], [4.91, 3.99, 49.48], [4.91, 3.98, 46.68], [1.4, 0.87, 45.44], [4.9, 4.0, 42.36], [3.16, 2.41, 41.12], [3.16, 2.41, 38.33], [4.89, 4.01, 37.09], [3.15, 2.44, 34.0], [-3.82, 7.11, 32.78], [6.69, 5.56, 30.01], [3.13, 2.45, 28.82], [6.64, 5.58, 50.72], [-0.33, 10.27, 49.48], [-0.33, 10.26, 46.68], [-3.84, 7.15, 45.44], [-0.35, 10.28, 42.36], [-2.08, 8.69, 41.12], [-2.08, 8.69, 38.33], [-0.35, 10.29, 37.09], [-2.09, 8.72, 34.0], [0.11, 7.9, 32.75], [-7.74, 6.33, 30.02], [-2.14, 8.72, 28.76], [-1.22, 4.01, 50.72], [0.98, 3.21, 49.48], [0.98, 3.2, 46.68], [6.64, 5.58, 45.44], [0.96, 3.22, 42.36], [-0.77, 1.63, 41.12], [-0.77, 1.63, 38.33], [0.96, 3.22, 37.09], [-0.78, 1.65, 34.0], [-7.75, 6.32, 32.8], [2.76, 4.8, 29.97], [-0.74, 1.66, 28.81], [0.09, 7.94, 50.72], [2.29, 7.13, 49.48], [2.29, 7.12, 46.68], [-1.22, 4.01, 45.44], [2.27, 7.14, 42.36], [0.54, 5.55, 41.12], [0.54, 5.55, 38.33], [2.27, 7.15, 37.09], [0.53, 5.58, 34.0], [2.73, 4.77, 32.77], [-5.12, 3.22, 29.92], [0.58, 5.6, 28.69], [-5.15, 3.23, 50.72], [-2.95, 2.42, 49.48], [-2.96, 2.41, 46.68], [2.71, 4.79, 45.44], [-2.97, 2.44, 42.36], [4.47, 6.34, 41.12], [4.47, 6.34, 38.33], [-2.97, 2.44, 37.09], [4.46, 6.36, 34.0], [6.66, 5.55, 32.78], [-1.17, 4.02, 29.94], [4.53, 6.36, 28.74]], "relaxed_positions_A": [[5.97, 5.0, 6.88], [-3.68, 7.75, 6.89], [-4.46, 6.22, 7.67], [-2.42, 8.97, 7.67], [-1.4, 7.33, 8.34], [-0.9, 10.08, 8.34], [-3.2, 8.84, 9.46], [-3.68, 6.09, 9.46], [4.57, 4.5, 10.17], [-2.27, 7.24, 10.17], [-1.4, 5.65, 10.94], [-0.9, 8.4, 10.94], [-3.2, 7.18, 11.95], [5.49, 4.43, 11.95], [4.59, 2.84, 12.71], [-2.29, 5.59, 12.71], [-1.39, 9.49, 13.48], [-0.9, 6.75, 13.48], [-3.2, 5.51, 14.48], [-3.68, 8.26, 14.48], [-4.59, 6.67, 15.24], [-2.29, 9.42, 15.24], [-1.39, 7.83, 16.0], [8.27, 5.08, 16.0], [5.97, 3.84, 17.0], [-3.68, 6.59, 17.0], [4.59, 5.0, 17.77], [-2.29, 7.75, 17.77], [-1.39, 6.16, 18.53], [-0.9, 8.91, 18.53], [-3.2, 7.67, 19.53], [5.49, 4.92, 19.53], [4.59, 3.33, 20.29], [-2.29, 6.08, 20.29], [-1.42, 9.97, 21.05], [-0.88, 7.22, 21.06], [-3.17, 6.03, 22.08], [5.47, 3.28, 22.08], [-4.56, 7.17, 22.85], [6.86, 4.42, 22.85], [-1.43, 8.3, 23.55], [-0.88, 5.55, 23.57], [6.0, 4.35, 24.69], [-3.7, 7.09, 24.69], [-4.68, 5.42, 25.34], [-2.16, 8.2, 25.37], [-1.42, 6.63, 26.15], [-0.81, 9.37, 26.06], [1.38, 5.0, 6.88], [0.91, 2.26, 6.89], [0.13, 0.72, 7.67], [2.16, 3.47, 7.67], [-5.99, 7.33, 8.34], [3.69, 4.58, 8.34], [1.39, 3.35, 9.46], [0.9, 0.6, 9.46], [-0.02, 4.5, 10.17], [2.31, 1.75, 10.17], [-5.98, 5.65, 10.94], [3.69, 2.9, 10.94], [1.39, 1.68, 11.95], [0.9, 4.43, 11.95], [0.0, 2.84, 12.71], [-6.88, 5.59, 12.71], [3.2, 4.0, 13.48], [-5.49, 6.75, 13.48], [-7.78, 5.51, 14.48], [0.9, 2.76, 14.48], [0.0, 1.17, 15.24], [2.29, 3.92, 15.24], [3.2, 2.33, 16.0], [3.68, 5.08, 16.0], [1.39, 3.84, 17.0], [0.9, 1.1, 17.0], [0.0, 5.0, 17.77], [2.29, 2.25, 17.77], [-5.97, 6.16, 18.53], [3.68, 3.41, 18.53], [1.39, 2.18, 19.53], [0.9, 4.92, 19.53], [0.0, 3.33, 20.29], [-6.88, 6.08, 20.29], [3.17, 4.48, 21.06], [-5.47, 7.22, 21.06], [-7.75, 6.03, 22.08], [0.89, 3.28, 22.07], [0.02, 1.68, 22.83], [2.27, 4.42, 22.85], [3.18, 2.81, 23.55], [-5.45, 5.55, 23.54], [1.4, 4.33, 24.69], [0.87, 1.6, 24.68], [9.07, 5.44, 25.3], [2.42, 2.69, 25.34], [-6.0, 6.59, 26.06], [3.7, 3.89, 26.1], [-7.79, 5.0, 6.88], [0.91, 7.75, 6.89], [0.13, 6.22, 7.67], [2.16, 8.97, 7.67], [3.19, 7.33, 8.34], [-5.48, 4.58, 8.34], [1.39, 8.84, 9.46], [0.9, 6.09, 9.46], [-0.02, 9.99, 10.17], [2.31, 7.24, 10.17], [3.19, 5.65, 10.94], [3.69, 8.4, 10.94], [1.39, 7.18, 11.95], [0.9, 9.92, 11.95], [0.0, 8.34, 12.71], [2.29, 5.59, 12.71], [-5.97, 4.0, 13.48], [3.68, 6.75, 13.48], [1.39, 5.51, 14.48], [0.9, 8.26, 14.48], [0.0, 6.67, 15.24], [2.29, 9.42, 15.24], [3.2, 7.83, 16.0], [-5.49, 5.08, 16.0], [1.39, 9.34, 17.0], [0.9, 6.59, 17.0], [0.0, 10.5, 17.77], [2.29, 7.75, 17.77], [3.2, 6.16, 18.53], [-5.49, 3.41, 18.53], [1.39, 7.67, 19.53], [0.9, 10.42, 19.53], [0.0, 8.83, 20.29], [2.29, 6.08, 20.29], [-6.0, 4.48, 21.05], [3.7, 7.23, 21.05], [1.4, 6.03, 22.08], [0.88, 8.77, 22.08], [0.01, 7.16, 22.85], [-6.89, 4.42, 22.83], [3.16, 8.3, 23.53], [3.71, 5.55, 23.54], [1.44, 9.86, 24.66], [0.85, 7.1, 24.68], [-0.12, 5.44, 25.39], [2.39, 8.21, 25.33], [3.1, 6.62, 26.06], [-5.44, 3.84, 26.09], [-3.21, 5.0, 6.88], [-3.68, 2.26, 6.89], [4.72, 6.22, 7.67], [-2.42, 3.47, 7.67], [-1.4, 1.84, 8.34], [-0.9, 4.58, 8.34], [-3.2, 3.35, 9.46], [5.49, 6.09, 9.46], [-4.61, 4.5, 10.17], [-2.27, 1.75, 10.17], [7.78, 5.65, 10.94], [-0.9, 2.9, 10.94], [5.97, 7.18, 11.95], [-3.68, 4.43, 11.95], [-4.59, 2.84, 12.71], [6.88, 5.59, 12.71], [-1.39, 4.0, 13.48], [-0.9, 1.25, 13.48], [5.97, 5.51, 14.48], [-3.68, 2.76, 14.48], [4.59, 6.67, 15.24], [-2.29, 3.92, 15.24], [-1.39, 2.33, 16.0], [-0.9, 5.08, 16.0], [-3.2, 3.84, 17.0], [5.49, 6.59, 17.0], [-4.59, 5.0, 17.77], [-2.29, 2.25, 17.77], [7.78, 6.16, 18.53], [-0.9, 3.41, 18.53], [-3.2, 2.18, 19.53], [-3.68, 4.92, 19.53], [-4.59, 3.33, 20.29], [6.88, 6.08, 20.29], [-1.4, 4.48, 21.06], [-0.88, 1.73, 21.05], [5.99, 6.03, 22.08], [-3.7, 3.28, 22.07], [4.59, 7.17, 22.84], [-2.3, 4.42, 22.83], [-1.41, 2.81, 23.53], [8.31, 5.54, 23.5], [-3.17, 4.34, 24.65], [5.42, 7.11, 24.67], [4.46, 5.46, 25.35], [-2.2, 2.69, 25.31], [-1.48, 1.08, 25.98], [-0.92, 3.87, 26.13], [-3.83, 7.16, 50.7], [-1.63, 6.35, 49.46], [-1.64, 6.34, 46.66], [-5.15, 3.23, 45.43], [-1.65, 6.37, 42.34], [-3.38, 4.77, 41.1], [-3.39, 4.77, 38.31], [-1.65, 6.37, 37.07], [-3.4, 4.8, 33.99], [-1.2, 3.99, 32.74], [0.1, 7.92, 29.93], [-3.39, 4.82, 28.68], [1.41, 0.88, 50.7], [-5.56, 5.57, 49.46], [-5.57, 5.56, 46.66], [0.09, 7.94, 45.43], [-5.58, 5.58, 42.34], [1.86, 9.48, 41.1], [1.86, 9.48, 38.31], [-5.59, 5.58, 37.07], [1.84, 9.51, 33.99], [-5.13, 3.2, 32.73], [-3.83, 7.11, 29.99], [1.82, 9.52, 28.7], [2.72, 4.8, 50.7], [4.92, 4.0, 49.46], [4.91, 3.99, 46.66], [1.4, 0.87, 45.43], [4.9, 4.01, 42.34], [3.17, 2.42, 41.1], [3.17, 2.42, 38.31], [4.9, 4.01, 37.07], [3.16, 2.44, 33.99], [-3.82, 7.12, 32.77], [6.69, 5.56, 30.0], [3.13, 2.45, 28.81], [6.65, 5.59, 50.7], [-0.32, 10.28, 49.46], [-0.33, 10.27, 46.66], [-3.84, 7.15, 45.43], [-0.34, 10.29, 42.34], [-2.07, 8.7, 41.1], [-2.08, 8.7, 38.31], [-0.34, 10.29, 37.07], [-2.09, 8.72, 33.99], [0.11, 7.91, 32.74], [-7.73, 6.33, 30.02], [-2.14, 8.72, 28.75], [-1.21, 4.02, 50.7], [0.99, 3.21, 49.46], [0.98, 3.2, 46.66], [6.64, 5.58, 45.43], [0.97, 3.23, 42.34], [-0.76, 1.63, 41.1], [-0.76, 1.63, 38.31], [0.97, 3.23, 37.07], [-0.78, 1.66, 33.99], [-7.75, 6.33, 32.78], [2.76, 4.8, 29.96], [-0.74, 1.66, 28.8], [0.1, 7.94, 50.7], [2.3, 7.14, 49.46], [2.29, 7.13, 46.66], [-1.22, 4.01, 45.43], [2.28, 7.15, 42.34], [0.55, 5.56, 41.1], [0.55, 5.56, 38.31], [2.28, 7.15, 37.07], [0.53, 5.58, 33.99], [2.73, 4.78, 32.75], [-5.12, 3.22, 29.91], [0.58, 5.6, 28.68], [-5.14, 3.23, 50.7], [-2.94, 2.43, 49.46], [-2.95, 2.42, 46.66], [2.71, 4.8, 45.43], [-2.96, 2.44, 42.34], [4.48, 6.34, 41.1], [4.48, 6.34, 38.31], [-2.96, 2.44, 37.07], [4.47, 6.37, 33.99], [6.67, 5.55, 32.77], [-1.18, 4.02, 29.93], [4.53, 6.36, 28.73]], "largest_force_eV_per_A": 0.057}, "run_times": ["structure search with the learned potential PET-MAD and D3 (276 atoms): 446 s on 16 vCPUs (Intel Xeon).", "r²SCAN+rVV10 potentials and edges of a bulk crystal in our DFT code, 2 runs (4 to 6 atoms): 3 to 8 s each on 16 vCPUs (AMD EPYC, Intel Xeon).", "HSE06 band edges of a bulk crystal in our DFT code, 2 runs (4 to 6 atoms): 5 to 13 s each on 16 vCPUs (AMD EPYC, Intel Xeon).", "r²SCAN+rVV10 relaxation of a slab in our DFT code, 3 runs (84 to 276 atoms): 98 to 650 s each on 16 vCPUs (Intel Xeon).", "r²SCAN+rVV10 single point of a slab in our DFT code, 3 runs (84 to 276 atoms): 56 to 340 s each on 16 vCPUs (Intel Xeon)."]}